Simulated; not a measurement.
{"formula": "FrGdCuS3", "space_group": "Cmcm", "property": "band gap", "method": {"name": "HSE06, without phonons or spin–orbit coupling", "program": "dft", "known_error": "In our tests on 44 magnetic insulators of 3d metals, HSE06 missed the measured gap, mostly an edge of absorption, by 0.7 eV on average, and was usually too wide."}, "notes": ["The least direct gap is taken within one spin.", "HSE06 with spin–orbit coupling isn't set up here for magnets.", "Spin–orbit coupling, which is left out, may change this gap.", "Coordinates of k are in the reciprocal axes of the conventional cell.", "The remaining notes are on the crystal's structure and ground state.", "Nearly all the compounds of Fr from which the hull is built are copies of like elements' compounds, so a missing competing phase is likelier than usual.", "r²SCAN+rVV10 can give a metal moments that are too large, or that the real one lacks, and can choose the wrong order."], "caution": "The crystal's structure or ground state is in some doubt; see the notes after the results.", "structure": {"cell": {"a": 4.031, "b": 15.068, "c": 10.687}, "sites": [["Fr", "4c", 0, 0.2659, 0.25], ["Gd", "4a", 0, 0, 0], ["Cu", "4c", 0, 0.5473, 0.25], ["S", "4c", 0, 0.9657, 0.25], ["S", "8f", 0, 0.3833, 0.5603]], "relaxed_in": "r²SCAN+rVV10", "starting_structure": "a guess, made by putting other elements into another crystal's structure, with its cell estimated from like compounds, by learned potentials and a fit to DFT's volumes"}, "values": {"band_gap_eV": 0.58, "gap_type": "indirect", "valence_top_at": "Γ", "conduction_bottom_at": "zone-boundary point k = (0.5, 0.5, 0)", "least_direct_gap_eV": 0.83, "least_direct_gap_at": "Γ", "band_gap_with_spin_orbit_eV": null}, "ground_state": {"method": "r²SCAN+rVV10", "program": "dft", "energy_above_hull_meV_per_atom": 30, "band_gap_eV": 0.0, "magnetic_order": "ferrimagnetic", "kind_of_order_is_decided_in_this_method": false}, "notes_on_the_results": {"notes": ["Both edges belong to the majority spin.", "The structure was relaxed as a metal's, since r²SCAN+rVV10 leaves it no gap.", "The remaining notes are on the crystal's structure and ground state.", "The magnetic order is undecided, since the lowest states are too close to rank with confidence.", "A further run with spin–orbit coupling ended with markedly other moments than the ground state's, which may or may not be the coupling's doing."]}, "run_times": {"this_property": ["HSE06 single point with band energies, 3 runs (12 atoms, 24 k-points, spin-polarised): from 42 s (bands at 4 k-points) to 51 s (bands at 6 k-points) on 32 vCPUs (Intel Xeon), summing to 2.3 min.", "PBEsol+U single point, 2 runs (12 atoms, 10 k-points, spin-polarised): 24 to 27 s each on 4 vCPUs (Intel Xeon).", "PBEsol+U search for the lowest filling of the orbitals (12 atoms, 10 k-points, spin-polarised, light settings): 16 s on 4 vCPUs (Intel Xeon).", "Together these used 78 vCPU-minutes."]}}